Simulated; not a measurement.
{"material": "R3m NiS(11-20) on C2/m Y₂Si₂O₇(110)", "family": "metals on semiconductors and insulators", "design": {"substrate": "Y2Si2O7", "film": "NiS", "fit": 1}, "method": "One abrupt interface between two stoichiometric slabs in vacuum, at 0 K, with the film strained to the substrate. Indices are on the axes of each space group's standard setting. Each crystal was relaxed beforehand in r²SCAN+rVV10 in VASP. The learned potential PET-MAD ranked its faces and endings, and with D3 chose the arrangement, and but for magnetic metals and some other magnets set the film's thinning and inner displacements and each slab's far face, which DFT holds as they are. r²SCAN+rVV10 in our DFT code (PAW, 480 eV, dipole correction) relaxed up to 6 Å on each side of the interface, and the same atoms of each slab alone, for up to three pairs of endings. The values are those of the pair with the highest work of separation less the cost of its two cuts, which is the potential's less what the bare slabs gain in DFT. Band edges are those of the unstrained bulk crystals in HSE06, plus any spin–orbit shift from r²SCAN in VASP, lined up by the atoms' potentials in each slab's middle, and followed to the interface along any field there.", "check_against_measurements": {"summary": "The barriers were compared with published measurements on 249 pairs, whatever face was measured and with a pair's two barriers related by its measured gap, and were 0.45 eV off for electrons and 0.53 for holes (root mean square), with the largest misses on wide gaps. Their differences between two substrates under one metal beat predicting none, though for electrons only narrowly without the gaps of over 5 eV, but those between two metals on one substrate didn't: they were 0.44 eV off against 0.38, though 70% of those measured at 0.2 eV or more had the right sign. The works were compared with those of 62 pairs, mostly from liquid drops on ceramics or glass and then raised by 28% (the median by which the solid metals' calculated surface energies exceed their liquids' measured surface tensions), and were 0.76 J/m² too high on average, most of all on nitrides, SiC and diamond, and their differences were worse than predicting none (1.04 against 0.54 J/m²). The dipole is unchecked. Where two metals' barriers were calculated to differ by 0.65 eV or more, the measured difference was typically a third of that, so a ranking of metals is the calculation's, and may not hold in real contacts. The 25 electron barriers that were calculated at 0.6 eV or less, with 1.5 eV or more for holes, were 0.5 eV too low on average. About a fifth of the library was added after this comparison: most of its magnets, ordered alloys and semimetals, every crystal of over 24 atoms, and those with Pr, Nd or a noble gas. Eleven electron barriers with those metals, seven of them Cr's, were then 0.77 eV off, or 0.43 without Cr on BN, which was 2.2 eV too low. Three more were stopped unfinished.", "properties": {"electron barrier": {"bar": "missed, with an error in a change of substrate of 0.63 eV, against a bar of 0.40 and 1.31 for predicting no change", "least_change_taken_as_resolved": "0.65 eV"}, "hole barrier": {"bar": "missed, with an error in a change of substrate of 0.80 eV, against a bar of 0.40 and 1.71 for predicting no change", "least_change_taken_as_resolved": "0.8 eV"}}, "failed": {"a barrier's change between two metals on one substrate": "an error of 0.44 eV, against a bar of 0.40 and 0.38 for predicting no change", "work of separation": "an error in a change of 1.04 J/m², against a bar of 0.45 and 0.54 for predicting no change"}}, "known_limit": "Against measurements of liquid metals on crystals with a gap, this method's works of separation did worse than predicting no change. They are those of ideal, clean faces, and can be many times the measured ones, above all on diamond, SiC and nitrides.", "warnings": ["Nothing tests how far the two crystals would react in time, or whether this interface could be grown. Other faces, endings or oxygen contents can give very different values."], "caution": "Some of these results are doubtful; see the notes after them.", "substrate": {"formula": "Y2Si2O7", "space_group": "C2/m", "lattice_lengths_A": [6.876, 8.965, 4.718], "face": "(110)", "cells_in_the_ending": 1, "outer_planes_before_relaxing": "O₂, Y at 0.4 Å, Si at 0.9 Å, O at 1.6 Å", "on_the_relaxed_bare_face": "each element's outermost atom lies at a depth of 0.0 Å for O, 0.6 Å for Y and 0.9 Å for Si", "hse06_gap_eV": 6.62, "r2scan_rvv10_gap_without_spin_orbit_coupling_eV": 5.37, "spin_orbit_coupling_included": true, "bare_ionisation_energy_eV": 7.84, "bare_electron_affinity_eV": 1.22}, "film": {"formula": "NiS", "space_group": "R3m", "lattice_lengths_A": [9.471, 9.471, 3.118], "face": "(11-20)", "cells_in_the_ending": 1, "outer_planes_before_relaxing": "Ni, S at 0.3 Å, S at 1.9 Å, Ni at 2.2 Å", "on_the_relaxed_bare_face": "each element's outermost atom lies at a depth of 0.0 Å for S and 0.6 Å for Ni", "note": "The lattice lengths are the unstrained crystal's, and the bare levels the strained film's.", "bare_work_function_eV": 5.68}, "fit": "3 cells of NiS(11-20) on 2 of Y₂Si₂O₇(110), with [1-10-4] along [1-12], in 52.9 Å² and 142 atoms; the film is strained by +3.5% and −0.1% in the plane and −0.9% along its normal", "values": {"electron_barrier_eV": 3.03, "hole_barrier_eV": 3.58, "work_of_separation_J_per_m2": 0.66, "shortest_distance_across_A": 2.03, "interface_dipole_eV": 1.42}, "standard_errors": {"electron_barrier_eV": 0.1, "hole_barrier_eV": 0.1, "interface_dipole_eV": 0.02}, "definitions": {"electron_barrier_eV": "The substrate's conduction edge less the Fermi level.", "hole_barrier_eV": "The Fermi level less the substrate's valence edge.", "work_of_separation_J_per_m2": "The energy to part the interface into two relaxed slabs, with the film still strained.", "shortest_distance_across_A": "The shortest distance between an atom of the substrate and one of the film.", "interface_dipole_eV": "How far joining raises the film's levels against the substrate's, from where a common vacuum level puts them.", "standard_errors": "Rough allowances for tied endings, a field in a slab, charge in r²SCAN's bands or a semimetal's gap on the k-mesh. They aren't statistical, and leave out the method's own error."}, "search": ["the learned potential PET-MAD, with D3's dispersion, relaxed 48 placings of 3 pairs of endings, and has a work of separation of 0.65 J/m² for this one", "Y₂Si₂O₇ ends, before relaxing and in one cell of its face, in O₂, Y at 0.4 Å, Si at 0.9 Å, O at 1.6 Å", "NiS ends, before relaxing and in one cell of its face, in Ni, S at 0.3 Å, S at 1.9 Å, Ni at 2.2 Å"], "other_endings": ["in the same DFT with NiS ending in NiS, Ni at 1.2 Å, S at 1.6 Å, which ranks 0.00 J/m² behind: electron barrier 2.83 eV, hole barrier 3.79 eV, dipole +1.38 eV and work of separation 0.67 J/m², with a bare work function of 5.44 eV for NiS and Ni–O nearest across (its joined cell's furthest atom, of Ni, moved 0.84 Å)", "in the same DFT with NiS ending in S, Ni at 0.3 Å, NiS at 1.6 Å, Ni at 2.8 Å, which ranks 0.03 J/m² behind: electron barrier 3.25 eV, hole barrier 3.37 eV, dipole +1.29 eV and work of separation 0.61 J/m², with a bare work function of 5.76 eV for NiS and Ni–O nearest across (its joined cell's furthest atom, of O, moved 0.86 Å)", "another pair of endings ties with the first, in this ranking or in the potential's alone, so its values could have come first"], "bonding": "shortest distance across 2.03 Å (Ni–O, the film's atom first); contacts within 1.17 times their covalent radii and 0.7 Å of both atoms' shortest: Ni–O 5.7 per nm² at 2.03–2.12 Å, S–Y 5.7 per nm² at 2.74–2.93 Å", "structure": {"cell_A": [[4.019, 5.606, 0.0], [-5.417, 5.606, 0.0], [0.0, 0.0, 48.0]], "symbols": "O O Y Si O O O Si Y O O O O Y Si O O O Si Y O O O O Y Si O O O Si Y O O O O Y Si O O O Si Y O O O O Y Si O O O Si Y O O O O Y Si O O O Si Y O O O O Y Si O O O Si Y O O O O Y Si O O O Si Y O O Ni S Ni S S Ni Ni S Ni S S Ni Ni S Ni S S Ni Ni S Ni S S Ni Ni S Ni S S Ni Ni S Ni S S Ni Ni S Ni S S Ni Ni S Ni S S Ni Ni S Ni S S Ni", "substrate_atoms": 88, "positions_from_the_learned_potential_A": [[-2.58, 6.01, 6.8], [-0.39, 2.73, 6.54], [1.14, 4.12, 7.15], [-1.92, 7.31, 7.48], [-3.05, 8.29, 8.21], [-0.96, 6.79, 8.74], [0.44, 4.53, 9.15], [-5.15, 5.72, 9.86], [1.89, 3.09, 10.35], [3.04, 5.03, 10.65], [-4.24, 6.63, 10.86], [-2.08, 7.97, 12.0], [0.75, 4.02, 12.03], [-2.8, 5.89, 12.43], [-1.15, 8.97, 12.9], [-2.08, 10.11, 13.61], [0.26, 2.48, 14.08], [-3.52, 6.06, 14.54], [0.98, 1.6, 15.25], [2.62, 4.67, 15.73], [-0.92, 6.55, 16.12], [-3.52, 8.2, 16.15], [-1.38, 9.53, 17.39], [1.45, 5.58, 17.42], [-2.1, 7.45, 17.81], [0.25, 4.93, 18.29], [0.02, 0.46, 18.99], [0.96, 4.04, 19.46], [-2.82, 7.62, 19.93], [1.68, 3.16, 20.64], [-1.4, 6.24, 21.11], [0.48, 2.51, 21.51], [2.6, 4.16, 21.54], [-0.02, 5.52, 22.7], [-2.55, 7.16, 22.83], [-1.36, 9.01, 23.2], [-3.75, 6.46, 23.66], [0.77, 2.0, 24.41], [1.54, 5.21, 24.6], [-1.87, 9.3, 25.38], [2.35, 4.68, 25.93], [0.05, 2.3, 26.46], [1.4, 3.88, 26.92], [-1.09, 5.92, 26.55], [2.14, 6.01, 6.8], [-1.09, 8.33, 6.54], [-3.58, 4.12, 7.15], [-1.22, 1.7, 7.48], [-2.35, 2.68, 8.21], [-0.27, 1.18, 8.74], [-4.28, 4.53, 9.15], [-0.44, 5.72, 9.86], [-2.83, 3.09, 10.35], [-1.68, 5.03, 10.65], [0.48, 6.63, 10.86], [-1.38, 2.36, 12.0], [0.05, 9.62, 12.03], [1.92, 5.89, 12.43], [-0.45, 3.36, 12.9], [-1.38, 4.51, 13.61], [-0.44, 8.09, 14.08], [1.2, 6.06, 14.54], [0.28, 7.2, 15.25], [-2.1, 4.67, 15.73], [-0.22, 0.94, 16.12], [1.2, 8.2, 16.15], [-0.68, 3.93, 17.39], [-3.27, 5.58, 17.42], [-1.4, 1.85, 17.81], [-4.47, 4.93, 18.29], [-0.68, 6.07, 18.99], [-3.76, 4.04, 19.46], [1.9, 7.62, 19.93], [-3.04, 3.16, 20.64], [3.32, 6.24, 21.11], [-0.22, 8.11, 21.51], [-2.12, 4.16, 21.54], [-4.68, 5.49, 22.73], [2.19, 7.11, 22.86], [-0.67, 3.42, 23.2], [0.95, 6.42, 23.65], [0.14, 7.6, 24.43], [-3.07, 5.48, 24.77], [-1.39, 3.57, 25.37], [-2.18, 4.87, 26.0], [-0.43, 8.05, 26.54], [-3.23, 4.33, 27.12], [2.98, 5.98, 26.66], [-0.04, 0.19, 40.69], [-3.95, 7.23, 41.46], [-2.48, 8.15, 40.14], [-3.85, 4.6, 39.84], [-2.33, 7.27, 38.15], [2.47, 5.56, 37.82], [-0.76, 7.76, 36.6], [-1.31, 10.02, 36.6], [2.43, 5.57, 35.37], [-2.25, 7.23, 35.02], [-4.26, 4.43, 33.47], [-1.85, 8.37, 33.14], [3.54, 4.96, 31.91], [-3.32, 7.23, 31.92], [-1.9, 8.4, 30.66], [-0.26, 9.95, 30.27], [-2.22, 7.42, 28.72], [2.52, 5.73, 28.61], [0.84, 5.8, 40.69], [2.34, 7.23, 41.46], [-0.2, 2.55, 40.14], [2.44, 4.6, 39.84], [-0.06, 1.67, 38.15], [-0.68, 5.56, 37.82], [1.51, 2.16, 36.6], [0.96, 4.42, 36.6], [-0.72, 5.57, 35.37], [0.02, 1.62, 35.02], [2.03, 4.43, 33.48], [0.42, 2.79, 33.16], [0.34, 4.97, 31.88], [-1.05, 1.64, 31.94], [0.45, 2.79, 30.7], [2.0, 4.52, 30.35], [0.24, 1.44, 29.02], [-0.79, 5.86, 28.64], [-2.31, 5.8, 40.69], [-0.8, 7.23, 41.46], [0.67, 8.15, 40.14], [-0.71, 4.6, 39.84], [0.81, 7.27, 38.15], [-3.82, 5.56, 37.82], [-1.63, 2.16, 36.6], [-2.19, 4.42, 36.6], [-3.86, 5.57, 35.37], [0.9, 7.23, 35.02], [-1.12, 4.43, 33.47], [1.29, 8.37, 33.13], [-2.79, 4.94, 31.86], [-0.18, 7.22, 31.92], [1.28, 8.34, 30.64], [-1.16, 4.43, 30.24], [0.95, 7.15, 28.82], [-3.59, 5.72, 28.6]], "relaxed_positions_A": [[-2.58, 6.01, 6.8], [-0.39, 2.73, 6.54], [1.14, 4.12, 7.15], [-1.92, 7.31, 7.48], [-3.05, 8.29, 8.21], [-0.96, 6.79, 8.74], [0.44, 4.53, 9.15], [-5.15, 5.72, 9.86], [1.89, 3.09, 10.35], [3.04, 5.03, 10.65], [-4.24, 6.63, 10.86], [-2.08, 7.97, 12.0], [0.75, 4.02, 12.03], [-2.8, 5.89, 12.43], [-1.15, 8.97, 12.9], [-2.08, 10.11, 13.61], [0.26, 2.48, 14.08], [-3.52, 6.06, 14.54], [0.98, 1.6, 15.25], [2.62, 4.67, 15.73], [-0.92, 6.55, 16.12], [-3.52, 8.2, 16.15], [-1.38, 9.53, 17.39], [1.45, 5.58, 17.42], [-2.1, 7.45, 17.81], [0.25, 4.93, 18.29], [0.02, 0.46, 18.99], [0.96, 4.04, 19.46], [-2.82, 7.62, 19.93], [1.68, 3.16, 20.64], [-1.4, 6.24, 21.11], [0.48, 2.51, 21.51], [2.6, 4.16, 21.54], [-0.02, 5.52, 22.68], [-2.55, 7.16, 22.82], [-1.36, 9.02, 23.2], [-3.75, 6.46, 23.65], [0.76, 1.99, 24.4], [1.54, 5.18, 24.58], [-1.86, 9.29, 25.38], [2.34, 4.66, 25.92], [0.03, 2.27, 26.46], [1.39, 3.84, 26.9], [-1.09, 5.93, 26.55], [2.14, 6.01, 6.8], [-1.09, 8.33, 6.54], [-3.58, 4.12, 7.15], [-1.22, 1.7, 7.48], [-2.35, 2.68, 8.21], [-0.27, 1.18, 8.74], [-4.28, 4.53, 9.15], [-0.44, 5.72, 9.86], [-2.83, 3.09, 10.35], [-1.68, 5.03, 10.65], [0.48, 6.63, 10.86], [-1.38, 2.36, 12.0], [0.05, 9.62, 12.03], [1.92, 5.89, 12.43], [-0.45, 3.36, 12.9], [-1.38, 4.51, 13.61], [-0.44, 8.09, 14.08], [1.2, 6.06, 14.54], [0.28, 7.2, 15.25], [-2.1, 4.67, 15.73], [-0.22, 0.94, 16.12], [1.2, 8.2, 16.15], [-0.68, 3.93, 17.39], [-3.27, 5.58, 17.42], [-1.4, 1.85, 17.81], [-4.47, 4.93, 18.29], [-0.68, 6.07, 18.99], [-3.76, 4.04, 19.46], [1.9, 7.62, 19.93], [-3.04, 3.16, 20.64], [3.32, 6.24, 21.11], [-0.22, 8.11, 21.51], [-2.12, 4.16, 21.54], [-4.67, 5.49, 22.72], [2.19, 7.1, 22.86], [-0.67, 3.42, 23.2], [0.95, 6.4, 23.65], [0.14, 7.58, 24.43], [-3.05, 5.47, 24.74], [-1.39, 3.56, 25.38], [-2.18, 4.88, 25.99], [-0.41, 8.06, 26.53], [-3.25, 4.36, 27.1], [2.96, 5.96, 26.66], [-0.03, 0.2, 40.71], [-3.94, 7.24, 41.48], [-2.47, 8.16, 40.16], [-3.84, 4.61, 39.85], [-2.32, 7.28, 38.17], [2.48, 5.57, 37.84], [-0.75, 7.77, 36.62], [-1.3, 10.03, 36.62], [2.44, 5.58, 35.38], [-2.24, 7.24, 35.04], [-4.25, 4.44, 33.5], [-1.84, 8.38, 33.17], [3.53, 4.97, 31.93], [-3.33, 7.24, 31.94], [-1.88, 8.41, 30.7], [-0.24, 9.95, 30.29], [-2.15, 7.35, 28.78], [2.56, 5.72, 28.64], [0.85, 5.8, 40.71], [2.35, 7.24, 41.48], [-0.19, 2.55, 40.16], [2.45, 4.61, 39.85], [-0.05, 1.67, 38.17], [-0.67, 5.57, 37.84], [1.53, 2.17, 36.62], [0.97, 4.43, 36.62], [-0.71, 5.58, 35.38], [0.03, 1.63, 35.04], [2.04, 4.43, 33.51], [0.42, 2.8, 33.18], [0.35, 4.98, 31.9], [-1.06, 1.64, 31.96], [0.44, 2.79, 30.72], [2.02, 4.5, 30.34], [0.26, 1.4, 29.04], [-0.72, 5.8, 28.63], [-2.3, 5.8, 40.71], [-0.79, 7.24, 41.48], [0.68, 8.16, 40.16], [-0.7, 4.61, 39.85], [0.82, 7.28, 38.17], [-3.81, 5.57, 37.84], [-1.62, 2.17, 36.62], [-2.18, 4.43, 36.62], [-3.85, 5.58, 35.38], [0.91, 7.24, 35.04], [-1.12, 4.44, 33.49], [1.29, 8.38, 33.16], [-2.78, 4.95, 31.89], [-0.18, 7.22, 31.94], [1.3, 8.35, 30.67], [-1.14, 4.42, 30.24], [1.0, 7.15, 28.8], [-3.56, 5.7, 28.62]], "largest_force_eV_per_A": 0.031}, "notes_on_the_results": {"warnings": ["Alone, the slab of NiS has rearranged, moving an atom of Ni by 1.4 Å. Its bare levels are that slab's, and the work is measured against it."]}, "run_times": ["structure search with the learned potential PET-MAD and D3 (142 atoms): 372 s on 16 vCPUs (Intel Xeon).", "r²SCAN+rVV10 potentials and edges of a bulk crystal in our DFT code (11 atoms): 6 s on 16 vCPUs (AMD EPYC).", "HSE06 band edges of a bulk crystal in our DFT code (11 atoms): 8 s on 16 vCPUs (AMD EPYC).", "r²SCAN+rVV10 relaxation of a slab in our DFT code, 7 runs (54 to 142 atoms): 80 to 758 s each on 16 vCPUs (Intel Xeon).", "r²SCAN+rVV10 single point of a slab in our DFT code, 7 runs (54 to 142 atoms): 93 to 303 s each on 16 vCPUs (Intel Xeon)."]}